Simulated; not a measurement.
{"formula": "CsAgCmSe3", "space_group": "Cmcm", "property": "magnetic ground state among collinear orders", "method": {"name": "r²SCAN+rVV10", "program": "dft", "known_error": "On compounds of Ce, Yb and the actinides in our tests, it told rightly whether a magnet has a net moment or is an antiferromagnet in 29 of 41, and gave moments to 30 of 43 that have no magnetic order."}, "notes": ["The moments are spins alone, and a site's is that within a sphere whose radius is about 0.4 of its atom's shortest bond.", "A label such as Se1 counts that element's sites, in the structure's order.", "The values with spin–orbit coupling rest on a further run, with no atom moved and the spins started along c. All the others leave it out.", "The polarisation is averaged over about 0.1 eV.", "Nearly all the compounds of Cm from which the hull is built are copies of like elements' compounds, so a missing competing phase is likelier than usual."], "caution": "Some of these results are doubtful; see the notes after them.", "values": {"magnetic_order": "ferromagnetic", "kind_of_order_is_decided_in_this_method": false, "net_moment_μB_per_formula_unit": 6.01, "magnetisation_T": 0.39, "site_moments_μB": {"Ag": -0.11, "Cm": 6.65, "Se1": -0.2, "Se2": -0.17}, "spin_polarisation_at_fermi_level_percent": 92, "with_spin_orbit": {"sizes_of_spin_moments_μB": {"Cm": 6.46, "Se": 0.16}, "net_spin_moment_μB_per_formula_unit": 5.91}, "without_it_on_the_same_k_points": {"sizes_of_spin_moments_μB": {"Cm": 6.65, "Se": 0.18}, "net_spin_moment_μB_per_formula_unit": 6.01}, "list_of_orders": [{"order": "spins opposed in none of the Cm–Cm pairs at 4.23 Å, none at 5.52 Å and all at 8.04 Å", "energy_meV_per_magnetic_atom": -0.1}, {"order": "parallel spins", "energy_meV_per_magnetic_atom": 0}, {"order": "spins opposed in none of the Cm–Cm pairs at 4.23 Å, half at 5.52 Å and none at 8.04 Å", "energy_meV_per_magnetic_atom": 28}, {"order": "spins opposed in none of the Cm–Cm pairs at 4.23 Å, half at 5.52 Å and all at 8.04 Å", "energy_meV_per_magnetic_atom": 31}, {"order": "spins opposed in none of the Cm–Cm pairs at 4.23 Å, all at 5.52 Å and none at 8.04 Å", "energy_meV_per_magnetic_atom": 53}]}, "structure": {"cell": {"a": 4.232, "b": 15.514, "c": 11.038}, "sites": [["Cs", "4c", 0, 0.2577, 0.25], ["Ag", "4c", 0, 0.547, 0.25], ["Cm", "4a", 0, 0, 0], ["Se", "4c", 0, 0.9452, 0.25], ["Se", "8f", 0, 0.3758, 0.5427]], "relaxed_in": "r²SCAN+rVV10", "starting_structure": "a guess, made by putting other elements into another crystal's structure, with its cell estimated from like compounds, by learned potentials and a fit to DFT's volumes"}, "ground_state": {"method": "r²SCAN+rVV10", "program": "dft", "energy_above_hull_meV_per_atom": 58}, "notes_on_the_results": {"notes": ["By their coarse meshes of k-points, the list's energies can be several meV off.", "The magnetic order is undecided, since the lowest states are too close to rank with confidence. One of them has opposed spins and no net moment, and the values are for another. The pairs that Se bridges at over 140° are Cm–Se–Cm at 5.52 Å (146°).", "No state is clearly lower than this one, of those found from nine collinear starts. The list's distances and energies, per Cm, are from rougher runs with fewer k-points, on the structure relaxed from parallel spins. With the full k-points, and relaxed only where that promised a gain, the best other state lies 0.3 meV per Cm lower. That is so slight that parallel spins are shown by convention. The list leaves out further states, from +57 up.", "The minority spin has a gap of 2.43 eV, with the Fermi level within 0.05 eV of its lower edge.", "r²SCAN+rVV10 can choose the wrong magnetic order in a metal."]}}